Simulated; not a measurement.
{"formula": "MgHfPt", "space_group": "Pnma", "property": "Bader charges", "method": {"name": "r²SCAN, with Bader's analysis of the density", "program": "our DFT code", "known_error": "In our tests on over 100 crystals, our DFT code's and VASP's mean charges of an element differed by 0.01 e in the median, and by about 0.3 e at most, in perchlorates, where our DFT code's match a calculation with all the electrons."}, "notes": ["A Bader charge is not an oxidation state: in a salt it's usually smaller, and in an alloy it also counts how the atoms share the space.", "Our own script averages the atoms' charges, and gives any maximum of the density on a bond between two like atoms of a non-metal or metalloid to those atoms.", "Electrons between the atoms, as in an electride, count as an atom's unless the density has a maximum there.", "The values leave out spin–orbit coupling."], "values": {"mean_charges_e": {"Mg": 1.53, "Hf": 1.54, "Pt": -3.07}, "mean_basin_volumes_Å3": {"Mg": 6.2, "Hf": 15.4, "Pt": 34.9}}, "structure": {"cell": {"a": 5.951, "b": 4.636, "c": 8.181}, "sites": [["Mg", "4c", 0.0163, 0.25, 0.2149], ["Hf", "4c", 0.1842, 0.25, 0.5818], ["Pt", "4c", 0.2415, 0.25, 0.9147]], "relaxed_in": "r²SCAN", "starting_structure": "a guess, made by putting other elements into another crystal's structure, and relaxing or resizing it with learned potentials"}, "ground_state": {"method": "r²SCAN", "program": "our DFT code", "energy_above_hull_meV_per_atom": 0, "magnetic_order": "none"}, "run_times": {"this_property": ["Our DFT code, r²SCAN single point with Bader charges (12 atoms, 378 k-points): 52 s on 4 vCPUs (AMD EPYC)."]}}